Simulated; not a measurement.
{"material": "P6₃/mmc Ti(10-10) on I4/mcm BaTe₂(100)", "family": "metals on semiconductors and insulators", "design": {"substrate": "BaTe2", "film": "Ti", "fit": 1}, "method": "One abrupt interface between two stoichiometric slabs in vacuum, at 0 K, with the film strained to the substrate. Indices are on the axes of each space group's standard setting. Each crystal was relaxed beforehand in r²SCAN+rVV10 in VASP. The learned potential PET-MAD ranked its faces and endings, and with D3 chose the arrangement, and but for magnetic metals and some other magnets set the film's thinning and inner displacements and each slab's far face, which DFT holds as they are. r²SCAN+rVV10 in our DFT code (PAW, 480 eV, dipole correction) relaxed up to 6 Å on each side of the interface, and the same atoms of each slab alone, for up to three pairs of endings. The values are those of the pair with the highest work of separation less the cost of its two cuts, which is the potential's less what the bare slabs gain in DFT. Band edges are those of the unstrained bulk crystals in HSE06, plus any spin–orbit shift from r²SCAN in VASP, lined up by the atoms' potentials in each slab's middle, and followed to the interface along any field there.", "check_against_measurements": {"summary": "The barriers were compared with published measurements on 249 pairs, whatever face was measured and with a pair's two barriers related by its measured gap, and were 0.45 eV off for electrons and 0.53 for holes (root mean square), with the largest misses on wide gaps. Their differences between two substrates under one metal beat predicting none, though for electrons only narrowly without the gaps of over 5 eV, but those between two metals on one substrate didn't: they were 0.44 eV off against 0.38, though 70% of those measured at 0.2 eV or more had the right sign. The works were compared with those of 62 pairs, mostly from liquid drops on ceramics or glass and then raised by 28% (the median by which the solid metals' calculated surface energies exceed their liquids' measured surface tensions), and were 0.76 J/m² too high on average, most of all on nitrides, SiC and diamond, and their differences were worse than predicting none (1.04 against 0.54 J/m²). The dipole is unchecked. Where two metals' barriers were calculated to differ by 0.65 eV or more, the measured difference was typically a third of that, so a ranking of metals is the calculation's, and may not hold in real contacts. The 25 electron barriers that were calculated at 0.6 eV or less, with 1.5 eV or more for holes, were 0.5 eV too low on average. About a fifth of the library was added after this comparison: most of its magnets, ordered alloys and semimetals, every crystal of over 24 atoms, and those with Pr, Nd or a noble gas. Eleven electron barriers with those metals, seven of them Cr's, were then 0.77 eV off, or 0.43 without Cr on BN, which was 2.2 eV too low. Three more were stopped unfinished.", "properties": {"electron barrier": {"bar": "missed, with an error in a change of substrate of 0.63 eV, against a bar of 0.40 and 1.31 for predicting no change", "least_change_taken_as_resolved": "0.65 eV"}, "hole barrier": {"bar": "missed, with an error in a change of substrate of 0.80 eV, against a bar of 0.40 and 1.71 for predicting no change", "least_change_taken_as_resolved": "0.8 eV"}}, "failed": {"a barrier's change between two metals on one substrate": "an error of 0.44 eV, against a bar of 0.40 and 0.38 for predicting no change", "work of separation": "an error in a change of 1.04 J/m², against a bar of 0.45 and 0.54 for predicting no change"}}, "known_limit": "Against measurements of liquid metals on crystals with a gap, this method's works of separation did worse than predicting no change. They are those of ideal, clean faces, and can be many times the measured ones, above all on diamond, SiC and nitrides.", "warnings": ["Nothing tests how far the two crystals would react in time, or whether this interface could be grown. Other faces, endings or oxygen contents can give very different values."], "caution": "Some of these results are doubtful; see the notes after them.", "substrate": {"formula": "BaTe2", "space_group": "I4/mcm", "lattice_lengths_A": [7.206, 7.206, 8.941], "face": "(100)", "cells_in_the_ending": 1, "outer_planes_before_relaxing": "Te₂, Ba₂ at 1.0 Å, Te₂ at 2.0 Å", "on_the_relaxed_bare_face": "each element's outermost atom lies at a depth of 0.0 Å for Te and 1.1 Å for Ba", "hse06_gap_eV": 1.08, "r2scan_rvv10_gap_without_spin_orbit_coupling_eV": 0.75, "spin_orbit_coupling_included": true, "bare_ionisation_energy_eV": 4.41, "bare_electron_affinity_eV": 3.33}, "film": {"formula": "Ti", "space_group": "P6_3/mmc", "lattice_lengths_A": [2.93, 2.93, 4.638], "face": "(10-10)", "cells_in_the_ending": 1, "outer_planes_before_relaxing": "Ti, Ti at 0.8 Å, Ti at 2.5 Å", "note": "The lattice lengths are the unstrained crystal's, and the bare levels the strained film's.", "bare_work_function_eV": 4.05}, "fit": "9 cells of Ti(10-10) on 2 of BaTe₂(100), with [1-210] along [001], in 128.9 Å² and 174 atoms; the film is strained by +3.6% and +1.7% in the plane and −2.1% along its normal", "values": {"electron_barrier_eV": 0.65, "hole_barrier_eV": 0.43, "work_of_separation_J_per_m2": 2.48, "shortest_distance_across_A": 2.62, "interface_dipole_eV": 0.07}, "standard_errors": {}, "definitions": {"electron_barrier_eV": "The substrate's conduction edge less the Fermi level.", "hole_barrier_eV": "The Fermi level less the substrate's valence edge.", "work_of_separation_J_per_m2": "The energy to part the interface into two relaxed slabs, with the film still strained.", "shortest_distance_across_A": "The shortest distance between an atom of the substrate and one of the film.", "interface_dipole_eV": "How far joining raises the film's levels against the substrate's, from where a common vacuum level puts them."}, "search": ["the learned potential PET-MAD, with D3's dispersion, relaxed 32 placings, and has a work of separation of 2.54 J/m² for this one", "BaTe₂ ends, before relaxing and in one cell of its face, in Te₂, Ba₂ at 1.0 Å, Te₂ at 2.0 Å", "Ti ends, before relaxing and in one cell of its face, in Ti, Ti at 0.8 Å, Ti at 2.5 Å"], "other_endings": [], "bonding": "shortest distance across 2.62 Å (Ti–Te, the film's atom first); contacts within 1.17 times their covalent radii and 0.7 Å of both atoms' shortest: Ti–Te 25.6 per nm² at 2.62–3.26 Å, Ti–Ba 1.6 per nm² at 3.60–4.13 Å", "structure": {"cell_A": [[0.0, 8.941, 0.0], [-14.413, 0.0, 0.0], [0.0, 0.0, 50.4]], "symbols": "Te Te Ba Ba Te Te Te Te Ba Ba Te Te Te Te Ba Ba Te Te Te Te Ba Ba Te Te Te Te Ba Ba Te Te Te Te Ba Ba Te Te Te Te Ba Ba Te Te Te Te Ba Ba Te Te Te Te Ba Ba Te Te Te Te Ba Ba Te Te Te Te Ba Ba Te Te Te Te Ba Ba Te Te Te Te Ba Ba Te Te Te Te Ba Ba Te Te Ti Ti Ti Ti Ti Ti Ti Ti Ti Ti Ti Ti Ti Ti Ti Ti Ti Ti Ti Ti Ti Ti Ti Ti Ti Ti Ti Ti Ti Ti Ti Ti Ti Ti Ti Ti Ti Ti Ti Ti Ti Ti Ti Ti Ti Ti Ti Ti Ti Ti Ti Ti Ti Ti Ti Ti Ti Ti Ti Ti Ti Ti Ti Ti Ti Ti Ti Ti Ti Ti Ti Ti Ti Ti Ti Ti Ti Ti Ti Ti Ti Ti Ti Ti Ti Ti Ti Ti Ti Ti", "substrate_atoms": 84, "positions_from_the_learned_potential_A": [[-2.49, 4.47, 7.29], [-4.72, 0.01, 7.29], [-0.0, 2.24, 8.44], [-14.41, 6.71, 8.44], [-4.51, 4.47, 9.19], [-2.7, 8.94, 9.2], [-6.25, 8.94, 10.94], [-0.95, 4.48, 10.94], [-3.6, 6.71, 11.91], [-3.6, 2.23, 11.91], [-0.99, 8.94, 12.93], [-6.22, 4.47, 12.93], [-2.62, 4.47, 14.56], [-4.59, 0.0, 14.56], [-7.21, 2.24, 15.54], [-7.21, 6.71, 15.54], [-4.59, 4.47, 16.53], [-2.62, 0.0, 16.53], [-6.22, 0.0, 18.16], [-0.99, 4.47, 18.16], [-3.6, 6.71, 19.15], [-3.6, 2.24, 19.15], [-0.99, 0.0, 20.13], [-6.22, 4.47, 20.13], [-2.62, 4.47, 21.76], [-4.59, 0.0, 21.76], [-7.21, 2.24, 22.75], [-7.21, 6.71, 22.75], [-4.59, 4.47, 23.74], [-2.62, 0.0, 23.74], [-6.22, 0.0, 25.37], [-0.99, 4.47, 25.37], [-3.45, 6.71, 26.18], [-3.73, 2.17, 26.02], [-1.1, 0.31, 27.26], [-6.19, 4.15, 27.38], [-2.57, 6.67, 30.12], [-5.0, 0.51, 30.98], [-1.37, 3.66, 28.87], [-6.59, 6.96, 29.06], [-5.19, 4.21, 30.96], [-0.77, 1.36, 31.07], [-9.69, 4.47, 7.29], [-11.92, 0.01, 7.29], [-7.21, 2.24, 8.44], [-7.2, 6.71, 8.44], [-11.71, 4.47, 9.19], [-9.9, 8.94, 9.2], [-13.46, 8.94, 10.94], [-8.16, 4.48, 10.94], [-10.81, 6.71, 11.91], [-10.81, 2.23, 11.91], [-8.19, 8.94, 12.93], [-13.43, 4.47, 12.93], [-9.82, 4.47, 14.56], [-11.8, 0.0, 14.56], [0.0, 2.24, 15.54], [0.0, 6.71, 15.54], [-11.8, 4.47, 16.53], [-9.82, 0.0, 16.53], [-13.43, 0.0, 18.16], [-8.19, 4.47, 18.16], [-10.81, 6.71, 19.15], [-10.81, 2.24, 19.15], [-8.19, 0.0, 20.13], [-13.43, 4.47, 20.13], [-9.82, 4.47, 21.76], [-11.8, 0.0, 21.76], [0.0, 2.24, 22.75], [0.0, 6.71, 22.75], [-11.8, 4.47, 23.74], [-9.82, 0.0, 23.74], [-13.43, 0.0, 25.37], [-8.19, 4.47, 25.37], [-10.66, 6.73, 26.18], [-10.91, 2.33, 26.32], [-8.34, 0.24, 27.31], [-13.16, 4.76, 27.3], [-10.4, 5.18, 29.24], [-11.44, 1.07, 30.23], [-8.24, 2.53, 29.87], [-13.59, 7.52, 29.5], [-13.51, 4.68, 31.32], [-8.93, 7.69, 31.32], [-9.17, 0.84, 43.11], [-11.57, 8.29, 42.39], [-9.16, 8.3, 40.79], [-11.57, 6.81, 40.05], [-9.16, 0.86, 38.33], [-11.56, 8.3, 37.55], [-9.26, 8.38, 35.86], [-11.55, 6.77, 34.96], [-9.06, 0.98, 33.39], [-11.4, 8.28, 32.62], [-4.37, 0.84, 43.11], [-6.76, 8.29, 42.39], [-4.36, 8.3, 40.79], [-6.77, 6.81, 40.05], [-4.35, 0.86, 38.33], [-6.76, 8.3, 37.55], [-4.33, 8.38, 36.02], [-6.27, 6.72, 34.88], [-4.3, 0.36, 33.66], [-6.75, 8.35, 32.82], [-13.97, 0.84, 43.11], [-1.96, 8.29, 42.39], [-13.97, 8.3, 40.79], [-1.96, 6.81, 40.05], [-13.96, 0.86, 38.33], [-1.95, 8.3, 37.55], [-13.95, 8.19, 35.81], [-2.26, 6.79, 34.77], [-13.83, 0.5, 33.27], [-1.91, 8.23, 32.49], [-9.17, 3.82, 43.11], [-11.57, 2.33, 42.39], [-9.16, 2.34, 40.79], [-11.57, 0.85, 40.05], [-9.16, 3.84, 38.33], [-11.56, 2.34, 37.55], [-9.18, 2.34, 35.87], [-11.54, 0.97, 34.92], [-9.31, 3.8, 33.54], [-11.7, 2.56, 32.55], [-4.37, 3.82, 43.11], [-6.76, 2.33, 42.39], [-4.36, 2.34, 40.79], [-6.77, 0.85, 40.05], [-4.35, 3.84, 38.33], [-6.76, 2.34, 37.55], [-4.35, 2.34, 35.63], [-6.81, 0.78, 35.12], [-4.5, 4.3, 33.64], [-6.34, 2.32, 32.89], [-13.97, 3.82, 43.11], [-1.96, 2.33, 42.39], [-13.97, 2.34, 40.79], [-1.96, 0.85, 40.05], [-13.96, 3.84, 38.33], [-1.95, 2.34, 37.55], [-13.91, 2.31, 35.93], [-1.83, 0.83, 35.01], [-14.29, 3.19, 33.45], [-2.59, 2.32, 32.89], [-9.17, 6.8, 43.11], [-11.57, 5.31, 42.39], [-9.16, 5.32, 40.79], [-11.57, 3.83, 40.05], [-9.16, 6.82, 38.33], [-11.56, 5.32, 37.55], [-9.19, 5.3, 36.0], [-11.66, 3.92, 35.03], [-8.96, 6.72, 33.85], [-10.97, 5.53, 32.19], [-4.37, 6.8, 43.11], [-6.76, 5.31, 42.39], [-4.36, 5.32, 40.79], [-6.77, 3.83, 40.05], [-4.35, 6.82, 38.33], [-6.76, 5.32, 37.55], [-4.3, 5.22, 36.04], [-6.87, 3.96, 35.03], [-4.36, 6.78, 32.5], [-7.14, 5.37, 32.59], [-13.97, 6.8, 43.11], [-1.96, 5.31, 42.39], [-13.97, 5.32, 40.79], [-1.96, 3.83, 40.05], [-13.96, 6.82, 38.33], [-1.95, 5.32, 37.55], [-14.02, 5.3, 35.79], [-1.96, 3.87, 35.06], [-13.9, 6.61, 33.38], [-1.87, 5.19, 32.57]], "relaxed_positions_A": [[-2.49, 4.47, 7.29], [-4.72, 0.01, 7.29], [-0.0, 2.24, 8.44], [-14.41, 6.71, 8.44], [-4.51, 4.47, 9.19], [-2.7, 8.94, 9.2], [-6.25, 8.94, 10.94], [-0.95, 4.48, 10.94], [-3.6, 6.71, 11.91], [-3.6, 2.23, 11.91], [-0.99, 8.94, 12.93], [-6.22, 4.47, 12.93], [-2.62, 4.47, 14.56], [-4.59, 0.0, 14.56], [-7.21, 2.24, 15.54], [-7.21, 6.71, 15.54], [-4.59, 4.47, 16.53], [-2.62, 0.0, 16.53], [-6.22, 0.0, 18.16], [-0.99, 4.47, 18.16], [-3.6, 6.71, 19.15], [-3.6, 2.24, 19.15], [-0.99, 0.0, 20.13], [-6.22, 4.47, 20.13], [-2.62, 4.47, 21.76], [-4.59, 0.0, 21.76], [-7.21, 2.24, 22.75], [-7.21, 6.71, 22.75], [-4.59, 4.47, 23.74], [-2.62, 0.0, 23.74], [-6.22, 0.0, 25.37], [-0.99, 4.47, 25.37], [-3.54, 6.75, 26.14], [-3.81, 2.15, 26.05], [-1.07, 0.24, 27.31], [-6.11, 4.38, 27.48], [-2.48, 6.81, 30.39], [-5.03, 0.59, 31.1], [-1.5, 3.75, 29.03], [-6.75, 7.5, 28.76], [-4.93, 4.25, 31.15], [-0.85, 1.35, 31.12], [-9.69, 4.47, 7.29], [-11.92, 0.01, 7.29], [-7.21, 2.24, 8.44], [-7.2, 6.71, 8.44], [-11.71, 4.47, 9.19], [-9.9, 8.94, 9.2], [-13.46, 8.94, 10.94], [-8.16, 4.48, 10.94], [-10.81, 6.71, 11.91], [-10.81, 2.23, 11.91], [-8.19, 8.94, 12.93], [-13.43, 4.47, 12.93], [-9.82, 4.47, 14.56], [-11.8, 0.0, 14.56], [0.0, 2.24, 15.54], [0.0, 6.71, 15.54], [-11.8, 4.47, 16.53], [-9.82, 0.0, 16.53], [-13.43, 0.0, 18.16], [-8.19, 4.47, 18.16], [-10.81, 6.71, 19.15], [-10.81, 2.24, 19.15], [-8.19, 0.0, 20.13], [-13.43, 4.47, 20.13], [-9.82, 4.47, 21.76], [-11.8, 0.0, 21.76], [0.0, 2.24, 22.75], [0.0, 6.71, 22.75], [-11.8, 4.47, 23.74], [-9.82, 0.0, 23.74], [-13.43, 0.0, 25.37], [-8.19, 4.47, 25.37], [-10.69, 6.71, 26.18], [-10.99, 2.37, 26.26], [-9.49, 0.18, 28.1], [-13.22, 4.75, 27.4], [-10.68, 5.11, 29.3], [-11.51, 1.08, 31.04], [-8.33, 2.75, 29.9], [-13.4, 7.58, 29.61], [-13.61, 4.7, 31.57], [-8.93, 7.45, 31.42], [-9.29, 0.91, 43.3], [-11.68, 8.35, 42.57], [-9.28, 8.36, 40.98], [-11.69, 6.87, 40.23], [-9.27, 0.92, 38.51], [-11.68, 8.36, 37.73], [-9.35, 8.48, 35.92], [-11.6, 6.79, 35.28], [-9.25, 1.08, 33.4], [-11.33, 8.12, 33.01], [-4.48, 0.91, 43.3], [-6.88, 8.35, 42.57], [-4.48, 8.36, 40.98], [-6.88, 6.87, 40.23], [-4.47, 0.92, 38.51], [-6.87, 8.36, 37.73], [-4.45, 8.45, 36.16], [-6.31, 6.75, 34.96], [-4.4, 0.51, 33.8], [-6.85, 8.45, 32.91], [-14.09, 0.91, 43.3], [-2.08, 8.35, 42.57], [-14.08, 8.36, 40.98], [-2.08, 6.87, 40.23], [-14.08, 0.92, 38.51], [-2.07, 8.36, 37.73], [-14.1, 8.27, 35.91], [-2.39, 6.84, 34.91], [-13.66, 0.5, 33.27], [-1.85, 8.35, 32.73], [-9.29, 3.89, 43.3], [-11.68, 2.39, 42.57], [-9.28, 2.4, 40.98], [-11.69, 0.91, 40.23], [-9.27, 3.9, 38.51], [-11.68, 2.4, 37.73], [-9.35, 2.41, 36.02], [-11.68, 0.98, 35.23], [-9.37, 3.86, 33.74], [-11.86, 2.78, 33.01], [-4.48, 3.89, 43.3], [-6.88, 2.39, 42.57], [-4.48, 2.4, 40.98], [-6.88, 0.91, 40.23], [-4.47, 3.9, 38.51], [-6.87, 2.4, 37.73], [-4.49, 2.37, 35.91], [-6.94, 0.96, 35.22], [-4.55, 4.34, 33.89], [-6.41, 2.4, 32.93], [-14.09, 3.89, 43.3], [-2.08, 2.39, 42.57], [-14.08, 2.4, 40.98], [-2.08, 0.91, 40.23], [-14.08, 3.9, 38.51], [-2.07, 2.4, 37.73], [-14.01, 2.38, 36.08], [-2.0, 0.99, 35.16], [-14.59, 2.98, 33.53], [-2.88, 2.43, 32.71], [-9.29, 6.87, 43.3], [-11.68, 5.37, 42.57], [-9.28, 5.38, 40.98], [-11.69, 3.89, 40.23], [-9.27, 6.88, 38.51], [-11.68, 5.38, 37.73], [-9.32, 5.33, 36.23], [-11.69, 4.07, 35.32], [-8.96, 6.67, 34.02], [-10.95, 5.59, 32.33], [-4.48, 6.87, 43.3], [-6.88, 5.37, 42.57], [-4.48, 5.38, 40.98], [-6.88, 3.89, 40.23], [-4.47, 6.88, 38.51], [-6.87, 5.38, 37.73], [-4.41, 5.26, 36.22], [-6.95, 3.96, 35.24], [-4.43, 6.88, 32.6], [-6.99, 5.42, 32.66], [-14.09, 6.87, 43.3], [-2.08, 5.37, 42.57], [-14.08, 5.38, 40.98], [-2.08, 3.89, 40.23], [-14.08, 6.88, 38.51], [-2.07, 5.38, 37.73], [-14.18, 5.4, 35.99], [-2.05, 3.82, 35.19], [-13.88, 6.61, 33.58], [-1.97, 5.18, 32.72]], "largest_force_eV_per_A": 0.065}, "notes_on_the_results": {"warnings": ["The joined cell has rearranged, moving an atom of Te in BaTe₂ by 2.7 Å, and another search could end elsewhere.", "The crystals have begun to react or mix, and the values include that. These atoms have lost at least half of their shortest bonds to their own crystal, and are bonded to the other: 6 Te of BaTe₂ (from Te to Ti)."]}, "run_times": ["structure search with the learned potential PET-MAD and D3 (174 atoms): 390 s on 16 vCPUs (AMD EPYC).", "r²SCAN+rVV10 potentials and edges of a bulk crystal in our DFT code (6 atoms): 13 s on 16 vCPUs (Intel Xeon).", "HSE06 band edges of a bulk crystal in our DFT code (6 atoms): 25 s on 16 vCPUs (AMD EPYC).", "r²SCAN+rVV10 relaxation of a slab in our DFT code, 3 runs (84 to 174 atoms): 293 to 3,290 s each on 16 vCPUs (Intel Xeon).", "r²SCAN+rVV10 single point of a slab in our DFT code (174 atoms): 390 s on 60 vCPUs (Intel Xeon).", "r²SCAN+rVV10 single point of a slab in our DFT code, 2 runs (84 to 90 atoms): 189 to 351 s each on 16 vCPUs (Intel Xeon)."]}